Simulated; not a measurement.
{"subject": "a clean grain boundary", "material": "NiSi2 (fluorite)", "boundary": "Σ51 (551)[1-10] symmetric tilt boundary", "method": "Plane-wave PAW DFT in our DFT code, at 0 K, without vibrations or spin–orbit coupling. The cell is a periodic bicrystal of 96 atoms, with two equivalent boundaries about 12 Å apart. r²SCAN relaxed its atoms (to 0.01 eV/Å, from a shaken start in place of the program's test for saddles) and its third vector, with the other two held at r²SCAN's bulk lattice. The boundary's energy is the bicrystal's excess over the perfect crystal, on the same k-points in the plane. The work of separation is the energy to part one boundary into two faces in the same repeat, so it has no plastic work and no larger reconstruction. The faces are as the cut leaves them, and may keep part of the boundary. r²SCAN relaxed the faces on a coarser mesh, and their energy is on the bicrystal's. The values in PBEsol and RPBE are single points on r²SCAN's structures, scaled evenly to each method's own bulk volume. The bicrystal's mesh has 72 k-points, a Gaussian smearing of 0.15 eV is extrapolated to none, and the smooth cutoff's middle is 480 eV in r²SCAN, 450 eV in PBEsol and 450 eV in RPBE. The search for lower electronic states was on for these energies.", "search": "Potentials only proposed the structures. 767 trials, many with annealing, varied the grains' slide and the boundary's number of atoms, in repeats of up to 2 coincidence cells, at the crystal's own composition. Most ran on the learned potential NEP89, and the learned potential PET-MAD ranked the best. The first two searches, which were independent, ended on the same energy. r²SCAN relaxed 5 candidates, and this is the lowest that ended soundly, or the simplest within 0.003 J/m² plus 0.7% of it. The cut is the weakest that the potential found among 80 flat and wavy ones.", "lab_check": "Our energies of conducting compounds' boundaries have no lab check, as we found no usable measurement.", "our_tests": "These are of samples from all our crystals. Of 62 boundaries searched again, about three times as long and from other seeds, 4 fell by 3 to 5% in energy and no other by over 1%. In 30, grains 1.7 times as thick changed the energy by 1.3% on average (at most 6.5%), and the excess volume by 0.03 Å (10% of its mean). Relaxing 13 again, with no symmetry and the program's own tolerances and test for saddles, left 12 within 0.5%, while one grain of the other transformed. On six, VASP's r²SCAN was within 3% of our DFT code's in the work of separation, and in the energy within 4%, or 0.003 J/m² for a twin of 0.02.", "doubts": ["Its work of separation is an upper bound, as a larger repeat or a further search may find a weaker cut."], "geometry": {"relation": "The upper grain is the lower one turned by 180° about the boundary's normal.", "disorientation_deg": 16.1, "lower_grain's_directions": {"x": "[1-10]", "y": "[1 1 -10]"}, "r²SCAN_lattice_constants_A": [5.386, 5.386, 5.386], "in_series": ["symmetric tilt about [1-10], at 163.9° (the tilt angle, which is 0° on (001))"]}, "boundary_energy_J_m2": {"r²SCAN": 0.737, "PBEsol": 0.731, "RPBE": 0.63}, "work_of_separation_J_m2": {"r²SCAN": 1.73, "PBEsol": 1.98, "RPBE": 1.33}, "agreement": "The methods agree on the sign of the boundary's energy, and span 15% of r²SCAN's value. The methods agree on the sign of the work of separation, and span 38% of r²SCAN's value.", "r²SCAN_form": {"about": "A bond joins unlike atoms within 2.92 Å, so any between like atoms go uncounted. An atom is disturbed if its nearest shells, of twelve or more atoms, lie, as a root mean square, over a tenth of the shortest bond from their places in either grain. A hole's radius is the distance from its middle to the nearest nucleus. Counts are for one boundary.", "excess_volume_A3_per_A2": 0.25, "repeat_in_coincidence_cells": 1, "repeat's_area_A2": 51.8, "the_boundary's_plane_is": "no mirror or glide plane", "disturbed_atoms_per_nm2": 42.5, "net_bonds_missing_per_nm2": 5.8, "bonds_cut_in_separation_per_nm2": 13.5, "shortest_distances_A": {"bicrystal": {"Ni–Ni": 2.96, "Ni–Si": 2.23, "Si–Si": 2.34}, "bulk": {"Ni–Ni": 3.81, "Ni–Si": 2.33, "Si–Si": 2.69}}, "roomiest_hole's_radius_A": {"bicrystal": 2.49, "bulk": 2.33}}, "r²SCAN_sites": {"about": "The 12 most disturbed of the boundary's unlike sites, and then the bulk's.", "columns": ["element", "height_over_the_boundary_A", "in_each_repeat", "bonds", "shortest_bond_A", "mean_bond_A", "voronoi_volume_A3", "bader_charge_e"], "rows": [["Si", 0.66, 1, 3, 2.29, 2.34, 16.0, 0.33], ["Si", -1.68, 1, 3, 2.32, 2.34, 15.5, 0.3], ["Si", -0.91, 1, 3, 2.38, 2.42, 18.2, 0.27], ["Si", -0.53, 1, 4, 2.23, 2.25, 12.8, 0.55], ["Ni", -2.01, 1, 7, 2.23, 2.3, 11.8, -0.92], ["Ni", 0.95, 1, 7, 2.23, 2.3, 11.8, -0.94], ["Ni", -0.64, 1, 8, 2.32, 2.42, 12.4, -0.61], ["Si", 1.15, 1, 4, 2.3, 2.31, 13.3, 0.5], ["Si", -2.22, 1, 4, 2.3, 2.31, 13.3, 0.5], ["Si", 2.41, 1, 4, 2.26, 2.32, 13.8, 0.57], ["Ni", 2.24, 1, 7, 2.25, 2.31, 11.9, -0.92], ["Ni", -0.53, 1, 8, 2.27, 2.3, 10.6, -1.2], ["Ni", "bulk", null, 8, 2.33, 2.33, 11.0, -0.98], ["Si", "bulk", null, 4, 2.33, 2.33, 14.0, 0.49]]}, "r²SCAN_other_forms": [{"repeat_in_coincidence_cells": 1, "boundary_energy_J_m2": 0.941, "excess_volume_A3_per_A2": 0.36}, {"repeat_in_coincidence_cells": 2, "boundary_energy_J_m2": 0.946, "excess_volume_A3_per_A2": 0.34}], "r²SCAN_structure": {"about": "The relaxed bicrystal, in Cartesian Å. One boundary lies at z = 12.32, and the other at about 0.", "cell": [[3.809, 0.0, 0.0], [-1.904, 13.599, 0.0], [0.0, 0.0, 24.639]], "atoms": ["Si 1.90 8.83 0.66", "Ni 0.00 7.46 0.95", "Si 1.90 6.19 1.15", "Si 1.90 3.33 1.38", "Ni 0.00 2.00 1.41", "Si 1.90 0.63 1.43", "Si 0.00 11.78 1.77", "Ni 1.90 10.49 2.24", "Si 0.00 9.19 2.41", "Si 0.00 6.31 2.92", "Ni 1.90 4.94 3.09", "Si 0.00 3.59 3.20", "Si 0.00 1.03 3.51", "Ni 0.00 13.35 3.70", "Si 1.90 12.04 3.86", "Si 1.90 9.37 4.26", "Ni 0.00 7.99 4.49", "Si 1.90 6.62 4.72", "Si 1.90 3.91 5.14", "Ni 0.00 2.59 5.29", "Si 1.90 1.28 5.46", "Si 0.00 12.29 5.77", "Ni 1.90 10.98 5.96", "Si 0.00 9.65 6.10", "Si 0.00 6.89 6.54", "Ni 1.90 5.52 6.80", "Si 0.00 4.16 7.02", "Si 0.00 1.53 7.37", "Ni 1.90 0.23 7.56", "Si 1.90 12.54 7.72", "Si 1.90 9.94 8.03", "Ni 0.00 8.60 8.14", "Si 1.90 7.24 8.33", "Si 1.90 4.38 8.87", "Ni 0.00 3.04 9.10", "Si 1.90 1.74 9.47", "Si 0.00 12.86 9.75", "Ni 1.90 11.52 9.80", "Si 0.00 10.20 9.84", "Si 0.00 7.41 10.10", "Ni 1.90 6.12 10.31", "Si 0.00 4.77 10.64", "Si 0.00 2.10 11.41", "Ni 1.90 0.70 11.68", "Si 1.90 12.96 11.75", "Si 1.90 10.36 11.78", "Ni 0.00 9.04 11.79", "Si 1.90 7.80 11.79", "Si 0.00 4.77 12.98", "Ni 1.90 6.14 13.27", "Si 0.00 7.41 13.47", "Si 0.00 10.27 13.70", "Ni 1.90 11.60 13.73", "Si 0.00 12.97 13.75", "Si 1.90 1.82 14.09", "Ni 0.00 3.11 14.56", "Si 1.90 4.41 14.73", "Si 1.90 7.29 15.24", "Ni 0.00 8.66 15.41", "Si 1.90 10.00 15.52", "Si 1.90 12.57 15.83", "Ni 1.90 0.25 16.02", "Si 0.00 1.55 16.18", "Si 0.00 4.23 16.58", "Ni 1.90 5.61 16.81", "Si 0.00 6.98 17.04", "Si 0.00 9.69 17.45", "Ni 1.90 11.01 17.61", "Si 0.00 12.32 17.78", "Si 1.90 1.31 18.09", "Ni 0.00 2.62 18.28", "Si 1.90 3.95 18.42", "Si 1.90 6.71 18.86", "Ni 0.00 8.08 19.12", "Si 1.90 9.44 19.34", "Si 1.90 12.07 19.69", "Ni 0.00 13.37 19.88", "Si 0.00 1.06 20.03", "Si 0.00 3.66 20.34", "Ni 1.90 5.00 20.46", "Si 0.00 6.36 20.65", "Si 0.00 9.22 21.19", "Ni 1.90 10.56 21.42", "Si 0.00 11.86 21.79", "Si 1.90 0.74 22.07", "Ni 0.00 2.08 22.11", "Si 1.90 3.40 22.16", "Si 1.90 6.19 22.42", "Ni 0.00 7.48 22.63", "Si 1.90 8.83 22.96", "Si 1.90 11.50 23.73", "Ni 0.00 12.90 23.99", "Si 0.00 0.64 24.07", "Si 0.00 3.24 24.10", "Ni 1.90 4.56 24.11", "Si 0.00 5.80 24.11"]}, "run_times": ["search for the boundary's low forms, on the learned potential NEP89 (in LAMMPS) and the learned potential PET-MAD, 2 runs: 1,079 to 1,184 s each on 16 vCPUs (AMD EPYC).", "r²SCAN relaxation of the bulk, in our DFT code (3 atoms): 19 s on 16 vCPUs (AMD EPYC).", "r²SCAN relaxation of one form of the boundary, with single points of it and of the perfect crystal, in our DFT code, 3 runs (96 to 102 atoms): 294 to 398 s each on 16 vCPUs (AMD EPYC).", "r²SCAN relaxation of one form of the boundary, with single points of it and of the perfect crystal, in our DFT code, 2 runs (186 to 198 atoms): 478 to 670 s each on 32 vCPUs (AMD EPYC).", "r²SCAN single points of the bicrystal and the perfect crystal, in our DFT code, 2 runs (96 atoms): 1,099 to 1,230 s each on 16 vCPUs (AMD EPYC).", "search for the weakest cut, on the learned potential PET-MAD (96 atoms): 110 s on 16 vCPUs (AMD EPYC).", "r²SCAN relaxation and single point of the cleaved cell, in our DFT code (96 atoms): 726 s on 32 vCPUs (Intel Xeon).", "PBEsol relaxation of the bulk, in our DFT code (3 atoms): 17 s on 16 vCPUs (AMD EPYC).", "PBEsol single points of the bicrystal and the perfect crystal, in our DFT code (96 atoms): 405 s on 16 vCPUs (AMD EPYC).", "PBEsol single point of the cleaved cell, in our DFT code (96 atoms): 310 s on 32 vCPUs (AMD EPYC).", "RPBE relaxation of the bulk, in our DFT code (3 atoms): 24 s on 16 vCPUs (AMD EPYC).", "RPBE single points of the bicrystal and the perfect crystal, in our DFT code (96 atoms): 403 s on 16 vCPUs (AMD EPYC).", "RPBE single point of the cleaved cell, in our DFT code (96 atoms): 224 s on 32 vCPUs (AMD EPYC).", "r²SCAN single points of the bicrystal and the perfect crystal, in our DFT code (198 atoms): 1,542 s on 32 vCPUs (Intel Xeon)."]}